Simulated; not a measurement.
{"material": "Pnma Cr₃C(010) on P4₂/mnm GeO₂(101)", "family": "metals on semiconductors and insulators", "design": {"substrate": "GeO2", "film": "Cr3C", "fit": 1}, "method": "One abrupt interface between two stoichiometric slabs in vacuum, at 0 K, with the film strained to the substrate. Indices are on the axes of each space group's standard setting. Each crystal was relaxed beforehand in r²SCAN+rVV10 in VASP. The learned potential PET-MAD ranked its faces and endings, and with D3 chose the arrangement, and but for magnetic metals and some other magnets set the film's thinning and inner displacements and each slab's far face, which DFT holds as they are. r²SCAN+rVV10 in our DFT code (PAW, 480 eV, dipole correction) relaxed up to 6 Å on each side of the interface, and the same atoms of each slab alone, for up to three pairs of endings. The values are those of the pair with the highest work of separation less the cost of its two cuts, which is the potential's less what the bare slabs gain in DFT. Band edges are those of the unstrained bulk crystals in HSE06, plus any spin–orbit shift from r²SCAN in VASP, lined up by the atoms' potentials in each slab's middle, and followed to the interface along any field there.", "check_against_measurements": {"summary": "The barriers were compared with published measurements on 249 pairs, whatever face was measured and with a pair's two barriers related by its measured gap, and were 0.45 eV off for electrons and 0.53 for holes (root mean square), with the largest misses on wide gaps. Their differences between two substrates under one metal beat predicting none, though for electrons only narrowly without the gaps of over 5 eV, but those between two metals on one substrate didn't: they were 0.44 eV off against 0.38, though 70% of those measured at 0.2 eV or more had the right sign. The works were compared with those of 62 pairs, mostly from liquid drops on ceramics or glass and then raised by 28% (the median by which the solid metals' calculated surface energies exceed their liquids' measured surface tensions), and were 0.76 J/m² too high on average, most of all on nitrides, SiC and diamond, and their differences were worse than predicting none (1.04 against 0.54 J/m²). The dipole is unchecked. Where two metals' barriers were calculated to differ by 0.65 eV or more, the measured difference was typically a third of that, so a ranking of metals is the calculation's, and may not hold in real contacts. The 25 electron barriers that were calculated at 0.6 eV or less, with 1.5 eV or more for holes, were 0.5 eV too low on average. About a fifth of the library was added after this comparison: most of its magnets, ordered alloys and semimetals, every crystal of over 24 atoms, and those with Pr, Nd or a noble gas. Eleven electron barriers with those metals, seven of them Cr's, were then 0.77 eV off, or 0.43 without Cr on BN, which was 2.2 eV too low. Three more were stopped unfinished.", "properties": {"electron barrier": {"bar": "missed, with an error in a change of substrate of 0.63 eV, against a bar of 0.40 and 1.31 for predicting no change", "least_change_taken_as_resolved": "0.65 eV"}, "hole barrier": {"bar": "missed, with an error in a change of substrate of 0.80 eV, against a bar of 0.40 and 1.71 for predicting no change", "least_change_taken_as_resolved": "0.8 eV"}}, "failed": {"a barrier's change between two metals on one substrate": "an error of 0.44 eV, against a bar of 0.40 and 0.38 for predicting no change", "work of separation": "an error in a change of 1.04 J/m², against a bar of 0.45 and 0.54 for predicting no change"}}, "known_limit": "Against measurements of liquid metals on crystals with a gap, this method's works of separation did worse than predicting no change. They are those of ideal, clean faces, and can be many times the measured ones, above all on diamond, SiC and nitrides.", "warnings": ["Nothing tests how far the two crystals would react in time, or whether this interface could be grown. Other faces, endings or oxygen contents can give very different values."], "caution": "Some of these results are doubtful; see the notes after them.", "substrate": {"formula": "GeO2", "space_group": "P4_2/mnm", "lattice_lengths_A": [4.4, 4.4, 2.875], "face": "(101)", "cells_in_the_ending": 1, "outer_planes_before_relaxing": "O₂, Ge₂ at 0.7 Å, O₂ at 1.5 Å, O₂ at 2.4 Å", "on_the_relaxed_bare_face": "each element's outermost atom lies at a depth of 0.0 Å for O and 0.9 Å for Ge", "hse06_gap_eV": 3.75, "r2scan_rvv10_gap_without_spin_orbit_coupling_eV": 2.51, "spin_orbit_coupling_included": true, "bare_ionisation_energy_eV": 8.62, "bare_electron_affinity_eV": 4.87}, "film": {"formula": "Cr3C", "space_group": "Pnma", "lattice_lengths_A": [5.187, 6.558, 4.47], "face": "(010)", "cells_in_the_ending": 1, "outer_planes_before_relaxing": "Cr₂, Cr₂ at 0.7 Å, Cr₂C₂ at 2.0 Å", "on_the_relaxed_bare_face": "each element's outermost atom lies at a depth of 0.0 Å for Cr and 1.9 Å for C", "note": "The lattice lengths are the unstrained crystal's, and the bare levels the strained film's.", "bare_work_function_eV": 4.72}, "fit": "1 cell of Cr₃C(010) on 1 of GeO₂(101), with [001] along [010], in 23.1 Å² and 80 atoms; the film is strained by +1.3% and −1.6% in the plane and +0.6% along its normal", "values": {"electron_barrier_eV": 0.18, "hole_barrier_eV": 3.57, "work_of_separation_J_per_m2": 5.07, "shortest_distance_across_A": 1.84, "interface_dipole_eV": -0.32}, "standard_errors": {"electron_barrier_eV": 0.2, "hole_barrier_eV": 0.2, "interface_dipole_eV": 0.2}, "definitions": {"electron_barrier_eV": "The substrate's conduction edge less the Fermi level.", "hole_barrier_eV": "The Fermi level less the substrate's valence edge.", "work_of_separation_J_per_m2": "The energy to part the interface into two relaxed slabs, with the film still strained.", "shortest_distance_across_A": "The shortest distance between an atom of the substrate and one of the film.", "interface_dipole_eV": "How far joining raises the film's levels against the substrate's, from where a common vacuum level puts them.", "standard_errors": "Rough allowances for tied endings, a field in a slab, charge in r²SCAN's bands or a semimetal's gap on the k-mesh. They aren't statistical, and leave out the method's own error."}, "search": ["the learned potential PET-MAD, with D3's dispersion, relaxed 48 placings of 3 pairs of endings, and has a work of separation of 4.66 J/m² for this one", "GeO₂ ends, before relaxing and in one cell of its face, in O₂, Ge₂ at 0.7 Å, O₂ at 1.5 Å, O₂ at 2.4 Å", "Cr₃C ends, before relaxing and in one cell of its face, in Cr₂, Cr₂ at 0.7 Å, Cr₂C₂ at 2.0 Å"], "other_endings": ["in the same DFT with Cr₃C ending in Cr₂, Cr₂C₂ at 1.3 Å, Cr₂ at 2.6 Å, which ranks 1.27 J/m² behind: electron barrier 1.60 eV, hole barrier 2.15 eV, dipole −2.18 eV and work of separation 4.10 J/m², with a bare work function of 4.29 eV for Cr₃C and Cr–O nearest across (its joined cell's furthest atom, of O, moved 1.52 Å; less sure, for a rearranged joined cell and the start of a reaction or of mixing)"], "bonding": "shortest distance across 1.84 Å (Cr–O, the film's atom first); contacts within 1.17 times their covalent radii and 0.7 Å of both atoms' shortest: Cr–O 25.9 per nm² at 1.84–1.89 Å, Cr–Ge 8.6 per nm² at 2.50–2.54 Å", "structure": {"cell_A": [[4.4, 0.0, 0.0], [0.0, 5.256, 0.0], [0.0, 0.0, 46.08]], "symbols": "O O Ge Ge O O O O Ge Ge O O O O Ge Ge O O O O Ge Ge O O O O Ge Ge O O O O Ge Ge O O O O Ge Ge O O O O Ge Ge O O Cr Cr C C Cr Cr Cr Cr Cr Cr C C Cr Cr Cr Cr Cr Cr C C Cr Cr Cr Cr Cr Cr C C Cr Cr Cr Cr", "substrate_atoms": 48, "positions_from_the_learned_potential_A": [[1.47, 4.31, 7.12], [0.73, 1.68, 7.12], [0.38, 0.2, 8.0], [1.81, 2.83, 8.0], [2.98, 1.63, 8.68], [3.62, 4.26, 8.68], [1.28, 3.01, 9.72], [0.92, 0.39, 9.72], [4.36, 4.18, 10.41], [2.24, 1.55, 10.41], [3.08, 0.06, 11.16], [3.52, 2.69, 11.16], [1.35, 1.47, 12.08], [0.85, 4.1, 12.08], [0.0, 2.61, 12.82], [2.2, 5.24, 12.82], [3.06, 3.73, 13.55], [3.54, 1.11, 13.55], [1.34, 5.17, 14.49], [0.86, 2.54, 14.49], [0.0, 1.04, 15.23], [2.2, 3.66, 15.23], [3.06, 2.16, 15.96], [3.54, 4.79, 15.96], [1.34, 3.59, 16.9], [0.86, 0.97, 16.9], [0.0, 4.72, 17.63], [2.2, 2.09, 17.63], [3.06, 0.59, 18.37], [3.54, 3.22, 18.37], [1.34, 2.02, 19.3], [0.86, 4.65, 19.3], [0.0, 3.15, 20.04], [2.2, 0.52, 20.04], [3.08, 4.29, 20.8], [3.52, 1.67, 20.8], [1.33, 0.44, 21.72], [0.87, 3.07, 21.72], [4.38, 1.58, 22.43], [2.22, 4.2, 22.43], [3.1, 2.76, 23.24], [3.5, 0.13, 23.24], [1.34, 4.12, 24.11], [0.86, 1.5, 24.11], [0.11, 5.23, 24.87], [2.09, 2.6, 24.87], [2.27, 0.32, 26.38], [4.33, 2.94, 26.38], [1.57, 3.62, 38.96], [0.62, 0.98, 38.95], [2.39, 0.2, 38.92], [4.2, 2.82, 38.92], [2.87, 1.83, 37.92], [3.73, 4.46, 37.92], [1.51, 5.21, 37.05], [0.69, 2.58, 37.05], [2.88, 3.35, 35.83], [3.72, 0.72, 35.84], [1.9, 1.54, 35.8], [0.3, 4.17, 35.8], [0.7, 2.58, 34.53], [1.5, 5.2, 34.53], [3.7, 4.45, 33.8], [2.9, 1.82, 33.8], [1.52, 3.71, 32.51], [0.68, 1.08, 32.51], [2.53, 0.25, 32.52], [4.07, 2.88, 32.51], [2.87, 1.83, 31.24], [3.73, 4.46, 31.24], [1.52, 5.22, 30.52], [0.68, 2.59, 30.52], [2.85, 3.38, 29.2], [3.75, 0.75, 29.21], [1.9, 1.54, 29.21], [0.31, 4.17, 29.21], [0.68, 2.61, 28.02], [1.52, 5.23, 28.02], [3.72, 4.6, 27.16], [2.89, 1.97, 27.16]], "relaxed_positions_A": [[1.47, 4.31, 7.12], [0.73, 1.68, 7.12], [0.38, 0.2, 8.0], [1.81, 2.83, 8.0], [2.98, 1.63, 8.68], [3.62, 4.26, 8.68], [1.28, 3.01, 9.72], [0.92, 0.39, 9.72], [4.36, 4.18, 10.41], [2.24, 1.55, 10.41], [3.08, 0.06, 11.16], [3.52, 2.69, 11.16], [1.35, 1.47, 12.08], [0.85, 4.1, 12.08], [0.0, 2.61, 12.82], [2.2, 5.24, 12.82], [3.06, 3.73, 13.55], [3.54, 1.11, 13.55], [1.34, 5.17, 14.49], [0.86, 2.54, 14.49], [0.0, 1.04, 15.23], [2.2, 3.66, 15.23], [3.06, 2.16, 15.96], [3.54, 4.79, 15.96], [1.34, 3.59, 16.9], [0.86, 0.97, 16.9], [0.0, 4.72, 17.63], [2.2, 2.09, 17.63], [3.06, 0.59, 18.37], [3.54, 3.22, 18.37], [1.34, 2.02, 19.3], [0.86, 4.65, 19.3], [0.0, 3.15, 20.04], [2.2, 0.52, 20.04], [3.07, 4.28, 20.77], [3.54, 1.65, 20.77], [1.33, 0.44, 21.71], [0.86, 3.06, 21.71], [4.37, 1.57, 22.44], [2.22, 4.2, 22.44], [3.1, 2.74, 23.2], [3.5, 0.11, 23.21], [1.35, 4.1, 24.1], [0.85, 1.48, 24.1], [0.09, 5.21, 24.87], [2.12, 2.57, 24.86], [2.22, 0.25, 26.43], [4.38, 2.93, 26.43], [1.51, 3.6, 39.04], [0.55, 0.97, 39.03], [2.33, 0.18, 39.01], [4.14, 2.81, 39.0], [2.8, 1.82, 38.0], [3.66, 4.45, 38.0], [1.44, 5.19, 37.13], [0.63, 2.57, 37.13], [2.82, 3.33, 35.92], [3.65, 0.7, 35.92], [1.83, 1.52, 35.89], [0.24, 4.15, 35.89], [0.63, 2.56, 34.61], [1.44, 5.19, 34.61], [3.64, 4.43, 33.88], [2.83, 1.81, 33.88], [1.46, 3.69, 32.6], [0.62, 1.06, 32.6], [2.47, 0.23, 32.6], [4.0, 2.86, 32.6], [2.83, 1.81, 31.31], [3.64, 4.44, 31.31], [1.43, 5.2, 30.6], [0.63, 2.6, 30.6], [2.8, 3.38, 29.26], [3.68, 0.76, 29.27], [1.83, 1.53, 29.38], [0.25, 4.17, 29.28], [0.68, 2.57, 28.1], [1.45, 5.29, 28.08], [3.63, 4.51, 27.16], [3.03, 1.83, 27.06]], "largest_force_eV_per_A": 0.137}, "notes_on_the_results": {"warnings": ["The Fermi level has reached r²SCAN's own conduction band, whose carriers hold it back, so the barriers are less sure. The edges are read just behind the relaxed atoms.", "The joined cell has rearranged, moving an atom of O in GeO₂ by 1.5 Å, and another search could end elsewhere.", "The crystals have begun to react or mix, and the values include that. These atoms have lost at least half of their shortest bonds to their own crystal, and are bonded to the other: 2 O of GeO₂ (from Ge to Cr)."]}, "run_times": ["structure search with the learned potential PET-MAD and D3 (80 atoms): 238 s on 16 vCPUs (AMD EPYC).", "r²SCAN+rVV10 potentials and edges of a bulk crystal in our DFT code (6 atoms): 4 s on 16 vCPUs (AMD EPYC).", "HSE06 band edges of a bulk crystal in our DFT code (6 atoms): 5 s on 16 vCPUs (AMD EPYC).", "r²SCAN+rVV10 relaxation of a slab in our DFT code, 5 runs (32 to 80 atoms): 52 to 842 s each on 16 vCPUs (Intel Xeon).", "r²SCAN+rVV10 single point of a slab in our DFT code, 5 runs (32 to 80 atoms): 38 to 200 s each on 16 vCPUs (Intel Xeon)."]}